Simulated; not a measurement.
{"formula": "CmCO", "space_group": "C2/m", "property": "Bader charges", "method": {"name": "r²SCAN, with Bader's analysis of the density", "program": "our DFT code", "known_error": "In our tests on over 100 crystals, our DFT code's and VASP's mean charges of an element differed by 0.01 e in the median, and by about 0.3 e at most, in perchlorates, where our DFT code's match a calculation with all the electrons."}, "notes": ["A Bader charge is not an oxidation state: in a salt it's usually smaller, and in an alloy it also counts how the atoms share the space.", "Our own script averages the atoms' charges, and gives any maximum of the density on a bond between two like atoms of a non-metal or metalloid to those atoms.", "The values leave out spin–orbit coupling.", "The remaining notes are on the crystal's structure and ground state.", "Nearly all the compounds of Cm from which the hull is built are copies of like elements' compounds, so a missing competing phase is likelier than usual.", "The gap in r²SCAN is typically 20 to 30% too narrow, by our tests.", "With spin–orbit coupling a gap in r²SCAN is usually too narrow, so it needn't be nearer the real one than the gap without.", "r²SCAN can choose the wrong magnetic order, or give one to a crystal that really has none."], "structure": {"cell": {"a": 6.885, "b": 3.825, "c": 7.065, "beta": 96.57}, "sites": [["Cm", "4i", 0.1873, 0, 0.2114], ["C", "4i", 0.4493, 0, 0.568], ["O", "4i", 0.1482, 0, 0.8777]], "relaxed_in": "r²SCAN", "starting_structure": "a guess, made by putting other elements into another crystal's structure, with its cell estimated from like compounds, by learned potentials and a fit to DFT's volumes"}, "values": {"mean_charges_e": {"Cm": 2.06, "C": -0.72, "O": -1.34}, "mean_basin_volumes_Å3": {"Cm": 17.7, "C": 15.0, "O": 13.6}}, "ground_state": {"method": "r²SCAN", "program": "our DFT code", "energy_above_hull_meV_per_atom": 45, "magnetic_order": "antiferromagnetic"}, "run_times": {"this_property": ["Our DFT code, r²SCAN single point with Bader charges (12 atoms, 210 k-points, spin-polarised): 23 s on 16 vCPUs (Intel Xeon)."]}}